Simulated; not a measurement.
{"material": "Im-3m Ta(100) on Pmn2₁ Cu₂MgSiSe₄(010)", "family": "metals on semiconductors and insulators", "design": {"substrate": "Cu2MgSiSe4", "film": "Ta", "fit": 1}, "method": "One abrupt interface between two stoichiometric slabs in vacuum, at 0 K, with the film strained to the substrate. Indices are on the axes of each space group's standard setting. Each crystal was relaxed beforehand in r²SCAN+rVV10 in VASP. The learned potential PET-MAD ranked its faces and endings, and with D3 chose the arrangement, and but for magnetic metals and some other magnets set the film's thinning and inner displacements and each slab's far face, which DFT holds as they are. r²SCAN+rVV10 in our DFT code (PAW, 480 eV, dipole correction) relaxed up to 6 Å on each side of the interface, and the same atoms of each slab alone, for up to three pairs of endings. The values are those of the pair with the highest work of separation less the cost of its two cuts, which is the potential's less what the bare slabs gain in DFT. Band edges are those of the unstrained bulk crystals in HSE06, plus any spin–orbit shift from r²SCAN in VASP, lined up by the atoms' potentials in each slab's middle, and followed to the interface along any field there.", "check_against_measurements": {"summary": "The barriers were compared with published measurements on 249 pairs, whatever face was measured and with a pair's two barriers related by its measured gap, and were 0.45 eV off for electrons and 0.53 for holes (root mean square), with the largest misses on wide gaps. Their differences between two substrates under one metal beat predicting none, though for electrons only narrowly without the gaps of over 5 eV, but those between two metals on one substrate didn't: they were 0.44 eV off against 0.38, though 70% of those measured at 0.2 eV or more had the right sign. The works were compared with those of 62 pairs, mostly from liquid drops on ceramics or glass and then raised by 28% (the median by which the solid metals' calculated surface energies exceed their liquids' measured surface tensions), and were 0.76 J/m² too high on average, most of all on nitrides, SiC and diamond, and their differences were worse than predicting none (1.04 against 0.54 J/m²). The dipole is unchecked. Where two metals' barriers were calculated to differ by 0.65 eV or more, the measured difference was typically a third of that, so a ranking of metals is the calculation's, and may not hold in real contacts. The 25 electron barriers that were calculated at 0.6 eV or less, with 1.5 eV or more for holes, were 0.5 eV too low on average. About a fifth of the library was added after this comparison: most of its magnets, ordered alloys and semimetals, every crystal of over 24 atoms, and those with Pr, Nd or a noble gas. Eleven electron barriers with those metals, seven of them Cr's, were then 0.77 eV off, or 0.43 without Cr on BN, which was 2.2 eV too low. Three more were stopped unfinished.", "properties": {"electron barrier": {"bar": "missed, with an error in a change of substrate of 0.63 eV, against a bar of 0.40 and 1.31 for predicting no change", "least_change_taken_as_resolved": "0.65 eV"}, "hole barrier": {"bar": "missed, with an error in a change of substrate of 0.80 eV, against a bar of 0.40 and 1.71 for predicting no change", "least_change_taken_as_resolved": "0.8 eV"}}, "failed": {"a barrier's change between two metals on one substrate": "an error of 0.44 eV, against a bar of 0.40 and 0.38 for predicting no change", "work of separation": "an error in a change of 1.04 J/m², against a bar of 0.45 and 0.54 for predicting no change"}}, "known_limit": "Against measurements of liquid metals on crystals with a gap, this method's works of separation did worse than predicting no change. They are those of ideal, clean faces, and can be many times the measured ones, above all on diamond, SiC and nitrides.", "warnings": ["Nothing tests how far the two crystals would react in time, or whether this interface could be grown. Other faces, endings or oxygen contents can give very different values."], "caution": "Some of these results are doubtful; see the notes after them.", "substrate": {"formula": "Cu2MgSiSe4", "space_group": "Pmn2_1", "lattice_lengths_A": [7.916, 6.763, 6.495], "face": "(010)", "cells_in_the_ending": 1, "outer_planes_before_relaxing": "Cu₂Se₂, MgSiSe at 1.1 Å, Se at 1.3 Å", "on_the_relaxed_bare_face": "each element's outermost atom lies at a depth of 0.0 Å for Se, 0.8 Å for Cu, 1.1 Å for Si and 1.3 Å for Mg", "hse06_gap_eV": 2.12, "r2scan_rvv10_gap_without_spin_orbit_coupling_eV": 1.35, "spin_orbit_coupling_included": true, "bare_ionisation_energy_eV": 5.67, "bare_electron_affinity_eV": 3.55}, "film": {"formula": "Ta", "space_group": "Im-3m", "lattice_lengths_A": [3.294, 3.294, 3.294], "face": "(100)", "cells_in_the_ending": 1, "outer_planes_before_relaxing": "Ta, Ta at 1.6 Å", "note": "The lattice lengths are the unstrained crystal's, and the bare levels the strained film's.", "bare_work_function_eV": 4.19}, "fit": "10 cells of Ta(100) on 2 of Cu₂MgSiSe₄(010), with [001] along [001], in 102.8 Å² and 198 atoms; the film is strained by −1.4% and −3.9% in the plane and +3.8% along its normal", "values": {"electron_barrier_eV": 1.03, "hole_barrier_eV": 1.08, "work_of_separation_J_per_m2": 2.38, "shortest_distance_across_A": 2.57, "interface_dipole_eV": -0.39}, "standard_errors": {}, "definitions": {"electron_barrier_eV": "The substrate's conduction edge less the Fermi level.", "hole_barrier_eV": "The Fermi level less the substrate's valence edge.", "work_of_separation_J_per_m2": "The energy to part the interface into two relaxed slabs, with the film still strained.", "shortest_distance_across_A": "The shortest distance between an atom of the substrate and one of the film.", "interface_dipole_eV": "How far joining raises the film's levels against the substrate's, from where a common vacuum level puts them."}, "search": ["the learned potential PET-MAD, with D3's dispersion, relaxed 32 placings, and has a work of separation of 2.55 J/m² for this one", "Cu₂MgSiSe₄ ends, before relaxing and in one cell of its face, in Cu₂Se₂, MgSiSe at 1.1 Å, Se at 1.3 Å"], "other_endings": [], "bonding": "shortest distance across 2.57 Å (Ta–Si, the film's atom first); contacts within 1.17 times their covalent radii and 0.7 Å of both atoms' shortest: Ta–Si 1.9 per nm² at 2.57–3.01 Å, Ta–Se 15.6 per nm² at 2.60–2.89 Å, Ta–Cu 19.5 per nm² at 2.61–3.12 Å", "structure": {"cell_A": [[6.495, 0.0, 0.0], [0.0, 15.832, 0.0], [0.0, 0.0, 50.4]], "symbols": "Se Se Cu Cu Se Si Mg Se Se Mg Si Se Cu Cu Se Se Se Se Cu Cu Se Si Mg Se Se Mg Si Se Cu Cu Se Se Se Se Cu Cu Se Si Mg Se Se Mg Si Se Cu Cu Se Se Se Se Cu Cu Se Si Mg Se Se Mg Si Se Cu Cu Se Se Se Se Cu Cu Se Si Mg Se Se Mg Si Se Cu Cu Se Se Se Se Cu Cu Se Si Mg Se Se Mg Si Se Cu Cu Se Se Se Se Cu Cu Se Si Mg Se Se Mg Si Se Cu Cu Se Se Se Se Cu Cu Se Si Mg Se Se Mg Si Se Cu Cu Se Se Ta Ta Ta Ta Ta Ta Ta Ta Ta Ta Ta Ta Ta Ta Ta Ta Ta Ta Ta Ta Ta Ta Ta Ta Ta Ta Ta Ta Ta Ta Ta Ta Ta Ta Ta Ta Ta Ta Ta Ta Ta Ta Ta Ta Ta Ta Ta Ta Ta Ta Ta Ta Ta Ta Ta Ta Ta Ta Ta Ta Ta Ta Ta Ta Ta Ta Ta Ta Ta Ta", "substrate_atoms": 128, "positions_from_the_learned_potential_A": [[0.75, 1.83, 6.74], [0.75, 6.09, 6.74], [2.92, 1.98, 7.56], [2.92, 5.93, 7.56], [4.2, 15.83, 7.71], [0.03, 0.0, 7.9], [0.15, 3.96, 8.08], [4.02, 3.96, 8.18], [0.71, 0.0, 10.11], [3.3, 15.83, 10.13], [3.3, 3.96, 10.36], [1.01, 3.96, 10.49], [6.49, 1.95, 11.3], [6.49, 5.96, 11.3], [4.1, 2.12, 11.44], [4.1, 5.8, 11.44], [0.86, 1.84, 13.57], [0.86, 6.08, 13.57], [3.24, 2.0, 13.71], [3.24, 5.91, 13.71], [4.26, 0.0, 14.56], [0.06, 0.0, 14.69], [0.08, 3.96, 14.84], [3.99, 3.96, 14.9], [0.74, 0.0, 16.88], [3.33, 0.0, 16.93], [3.3, 3.96, 17.08], [1.01, 3.96, 17.21], [6.49, 1.95, 18.07], [6.49, 5.96, 18.07], [4.1, 2.12, 18.2], [4.1, 5.8, 18.2], [0.86, 1.84, 20.34], [0.86, 6.08, 20.34], [3.24, 2.0, 20.47], [3.24, 5.91, 20.47], [4.26, 0.0, 21.32], [0.06, 0.0, 21.45], [0.08, 3.96, 21.61], [3.99, 3.96, 21.66], [0.74, 0.0, 23.64], [3.33, 0.0, 23.69], [3.3, 3.96, 23.85], [1.01, 3.96, 23.98], [6.49, 1.95, 24.83], [6.49, 5.96, 24.83], [4.1, 2.12, 24.97], [4.1, 5.8, 24.97], [0.9, 1.89, 27.05], [0.89, 5.98, 27.12], [3.3, 2.33, 27.34], [3.29, 5.63, 27.33], [4.22, 0.07, 27.62], [6.44, 0.04, 28.02], [0.06, 3.89, 28.5], [4.06, 3.91, 28.96], [0.47, 0.43, 30.18], [2.84, 15.39, 29.65], [4.09, 3.31, 31.38], [1.06, 4.33, 30.88], [0.03, 2.7, 32.21], [0.21, 6.22, 32.17], [3.48, 1.13, 31.55], [3.67, 6.39, 32.03], [0.75, 9.74, 6.74], [0.75, 14.0, 6.74], [2.92, 9.89, 7.56], [2.92, 13.85, 7.56], [4.2, 7.91, 7.71], [0.03, 7.92, 7.9], [0.15, 11.87, 8.08], [4.02, 11.87, 8.18], [0.71, 7.92, 10.11], [3.3, 7.92, 10.13], [3.3, 11.87, 10.36], [1.01, 11.87, 10.49], [6.49, 9.87, 11.3], [6.49, 13.88, 11.3], [4.1, 10.04, 11.44], [4.1, 13.71, 11.44], [0.86, 9.75, 13.57], [0.86, 13.99, 13.57], [3.24, 9.92, 13.71], [3.24, 13.83, 13.71], [4.26, 7.92, 14.56], [0.06, 7.92, 14.69], [0.08, 11.87, 14.84], [3.99, 11.87, 14.9], [0.74, 7.92, 16.88], [3.33, 7.92, 16.93], [3.3, 11.87, 17.08], [1.01, 11.87, 17.21], [6.49, 9.87, 18.07], [6.49, 13.88, 18.07], [4.1, 10.04, 18.2], [4.1, 13.71, 18.2], [0.86, 9.75, 20.34], [0.86, 13.99, 20.34], [3.24, 9.92, 20.47], [3.24, 13.83, 20.47], [4.26, 7.92, 21.32], [0.06, 7.92, 21.45], [0.08, 11.87, 21.61], [3.99, 11.87, 21.66], [0.74, 7.92, 23.64], [3.33, 7.92, 23.69], [3.3, 11.87, 23.85], [1.01, 11.87, 23.98], [6.49, 9.87, 24.83], [6.49, 13.88, 24.83], [4.1, 10.04, 24.97], [4.1, 13.71, 24.97], [0.9, 9.77, 27.1], [0.86, 13.94, 27.15], [3.29, 9.96, 27.27], [3.25, 13.72, 27.26], [4.27, 7.82, 27.85], [0.05, 7.88, 28.09], [0.37, 11.82, 28.69], [4.27, 11.86, 28.37], [0.67, 7.99, 30.3], [3.24, 8.06, 30.12], [2.72, 11.87, 30.09], [0.23, 12.19, 32.36], [0.25, 8.92, 32.43], [0.18, 15.51, 32.36], [3.5, 10.19, 31.55], [3.43, 13.68, 31.44], [5.12, 1.2, 43.66], [0.25, 15.44, 42.13], [5.13, 1.2, 40.43], [0.26, 15.44, 38.7], [5.14, 1.21, 36.96], [0.23, 15.43, 35.27], [5.03, 1.19, 33.65], [5.12, 13.86, 43.66], [0.25, 12.28, 42.13], [5.13, 13.86, 40.43], [0.26, 12.28, 38.7], [5.13, 13.86, 36.99], [0.24, 12.27, 35.3], [5.02, 13.81, 33.59], [5.12, 10.7, 43.66], [0.25, 9.11, 42.13], [5.13, 10.69, 40.43], [0.26, 9.11, 38.7], [5.14, 10.71, 37.02], [0.28, 9.13, 35.37], [5.05, 10.61, 33.66], [5.12, 7.53, 43.66], [0.25, 5.94, 42.13], [5.13, 7.53, 40.43], [0.26, 5.95, 38.7], [5.17, 7.51, 37.03], [0.3, 5.9, 35.23], [5.09, 7.56, 33.84], [5.12, 4.36, 43.66], [0.25, 2.78, 42.13], [5.13, 4.36, 40.43], [0.26, 2.78, 38.7], [5.15, 4.34, 36.99], [0.26, 2.84, 35.19], [4.99, 4.45, 33.48], [1.88, 1.2, 43.66], [3.5, 15.44, 42.13], [1.88, 1.2, 40.43], [3.51, 15.44, 38.7], [1.85, 1.21, 36.96], [3.47, 15.45, 35.3], [1.89, 1.21, 33.63], [1.88, 13.86, 43.66], [3.5, 12.28, 42.13], [1.88, 13.86, 40.43], [3.51, 12.28, 38.7], [1.86, 13.87, 36.99], [3.48, 12.26, 35.26], [1.9, 13.84, 33.6], [1.88, 10.7, 43.66], [3.5, 9.11, 42.13], [1.88, 10.69, 40.43], [3.51, 9.11, 38.7], [1.86, 10.71, 37.02], [3.5, 9.1, 35.43], [1.93, 10.61, 33.67], [1.88, 7.53, 43.66], [3.5, 5.94, 42.13], [1.88, 7.53, 40.43], [3.51, 5.95, 38.7], [1.86, 7.5, 37.03], [3.51, 5.91, 35.4], [2.0, 7.5, 33.78], [1.88, 4.36, 43.66], [3.5, 2.78, 42.13], [1.88, 4.36, 40.43], [3.51, 2.78, 38.7], [1.87, 4.34, 37.02], [3.49, 2.8, 35.24], [2.02, 4.41, 33.3]], "relaxed_positions_A": [[0.75, 1.83, 6.74], [0.75, 6.09, 6.74], [2.92, 1.98, 7.56], [2.92, 5.93, 7.56], [4.2, 15.83, 7.71], [0.03, 0.0, 7.9], [0.15, 3.96, 8.08], [4.02, 3.96, 8.18], [0.71, 0.0, 10.11], [3.3, 15.83, 10.13], [3.3, 3.96, 10.36], [1.01, 3.96, 10.49], [6.49, 1.95, 11.3], [6.49, 5.96, 11.3], [4.1, 2.12, 11.44], [4.1, 5.8, 11.44], [0.86, 1.84, 13.57], [0.86, 6.08, 13.57], [3.24, 2.0, 13.71], [3.24, 5.91, 13.71], [4.26, 0.0, 14.56], [0.06, 0.0, 14.69], [0.08, 3.96, 14.84], [3.99, 3.96, 14.9], [0.74, 0.0, 16.88], [3.33, 0.0, 16.93], [3.3, 3.96, 17.08], [1.01, 3.96, 17.21], [6.49, 1.95, 18.07], [6.49, 5.96, 18.07], [4.1, 2.12, 18.2], [4.1, 5.8, 18.2], [0.86, 1.84, 20.34], [0.86, 6.08, 20.34], [3.24, 2.0, 20.47], [3.24, 5.91, 20.47], [4.26, 0.0, 21.32], [0.06, 0.0, 21.45], [0.08, 3.96, 21.61], [3.99, 3.96, 21.66], [0.74, 0.0, 23.64], [3.33, 0.0, 23.69], [3.3, 3.96, 23.85], [1.01, 3.96, 23.98], [6.49, 1.95, 24.83], [6.49, 5.96, 24.83], [4.1, 2.12, 24.97], [4.1, 5.8, 24.97], [0.9, 1.89, 27.04], [0.89, 5.98, 27.11], [3.31, 2.33, 27.34], [3.29, 5.63, 27.33], [4.22, 0.07, 27.61], [6.43, 0.06, 28.05], [0.09, 3.89, 28.51], [4.09, 3.92, 28.94], [0.45, 0.47, 30.21], [2.8, 15.44, 29.64], [4.09, 3.34, 31.4], [1.14, 4.31, 30.87], [0.01, 2.75, 32.21], [0.2, 6.18, 32.15], [3.49, 1.17, 31.54], [3.67, 6.36, 32.02], [0.75, 9.74, 6.74], [0.75, 14.0, 6.74], [2.92, 9.89, 7.56], [2.92, 13.85, 7.56], [4.2, 7.91, 7.71], [0.03, 7.92, 7.9], [0.15, 11.87, 8.08], [4.02, 11.87, 8.18], [0.71, 7.92, 10.11], [3.3, 7.92, 10.13], [3.3, 11.87, 10.36], [1.01, 11.87, 10.49], [6.49, 9.87, 11.3], [6.49, 13.88, 11.3], [4.1, 10.04, 11.44], [4.1, 13.71, 11.44], [0.86, 9.75, 13.57], [0.86, 13.99, 13.57], [3.24, 9.92, 13.71], [3.24, 13.83, 13.71], [4.26, 7.92, 14.56], [0.06, 7.92, 14.69], [0.08, 11.87, 14.84], [3.99, 11.87, 14.9], [0.74, 7.92, 16.88], [3.33, 7.92, 16.93], [3.3, 11.87, 17.08], [1.01, 11.87, 17.21], [6.49, 9.87, 18.07], [6.49, 13.88, 18.07], [4.1, 10.04, 18.2], [4.1, 13.71, 18.2], [0.86, 9.75, 20.34], [0.86, 13.99, 20.34], [3.24, 9.92, 20.47], [3.24, 13.83, 20.47], [4.26, 7.92, 21.32], [0.06, 7.92, 21.45], [0.08, 11.87, 21.61], [3.99, 11.87, 21.66], [0.74, 7.92, 23.64], [3.33, 7.92, 23.69], [3.3, 11.87, 23.85], [1.01, 11.87, 23.98], [6.49, 9.87, 24.83], [6.49, 13.88, 24.83], [4.1, 10.04, 24.97], [4.1, 13.71, 24.97], [0.88, 9.76, 27.11], [0.85, 13.96, 27.16], [3.26, 9.96, 27.26], [3.23, 13.73, 27.25], [4.25, 7.83, 27.85], [0.03, 7.86, 28.1], [0.37, 11.82, 28.71], [4.25, 11.86, 28.35], [0.63, 7.94, 30.33], [3.2, 8.03, 30.12], [2.73, 11.87, 30.09], [0.22, 12.19, 32.44], [0.22, 8.98, 32.41], [0.18, 15.42, 32.37], [3.5, 10.17, 31.51], [3.41, 13.7, 31.41], [5.13, 1.2, 43.7], [0.26, 15.44, 42.17], [5.13, 1.2, 40.46], [0.26, 15.45, 38.73], [5.14, 1.21, 36.97], [0.24, 15.44, 35.28], [5.04, 1.19, 33.72], [5.13, 13.86, 43.7], [0.26, 12.28, 42.17], [5.13, 13.86, 40.46], [0.26, 12.28, 38.73], [5.14, 13.87, 37.0], [0.24, 12.27, 35.32], [4.96, 13.82, 33.68], [5.13, 10.7, 43.7], [0.26, 9.11, 42.17], [5.13, 10.7, 40.46], [0.26, 9.11, 38.73], [5.15, 10.72, 37.04], [0.28, 9.12, 35.39], [5.01, 10.59, 33.73], [5.13, 7.53, 43.7], [0.26, 5.95, 42.17], [5.13, 7.53, 40.46], [0.26, 5.95, 38.73], [5.17, 7.51, 37.03], [0.3, 5.9, 35.26], [5.09, 7.54, 33.86], [5.13, 4.36, 43.7], [0.26, 2.78, 42.17], [5.13, 4.36, 40.46], [0.26, 2.78, 38.73], [5.16, 4.35, 36.98], [0.27, 2.82, 35.22], [4.99, 4.44, 33.55], [1.88, 1.2, 43.7], [3.51, 15.44, 42.17], [1.88, 1.2, 40.46], [3.51, 15.45, 38.73], [1.86, 1.22, 36.98], [3.48, 15.45, 35.36], [1.92, 1.21, 33.68], [1.88, 13.86, 43.7], [3.51, 12.28, 42.17], [1.88, 13.86, 40.46], [3.51, 12.28, 38.73], [1.85, 13.88, 37.0], [3.48, 12.26, 35.35], [1.95, 13.83, 33.67], [1.88, 10.7, 43.7], [3.51, 9.11, 42.17], [1.88, 10.7, 40.46], [3.51, 9.11, 38.73], [1.86, 10.71, 37.04], [3.51, 9.09, 35.47], [1.98, 10.58, 33.71], [1.88, 7.53, 43.7], [3.51, 5.95, 42.17], [1.88, 7.53, 40.46], [3.51, 5.95, 38.73], [1.87, 7.5, 37.04], [3.51, 5.92, 35.42], [2.0, 7.51, 33.77], [1.88, 4.36, 43.7], [3.51, 2.78, 42.17], [1.88, 4.36, 40.46], [3.51, 2.78, 38.73], [1.88, 4.34, 37.02], [3.49, 2.81, 35.28], [2.02, 4.41, 33.31]], "largest_force_eV_per_A": 0.049}, "notes_on_the_results": {"warnings": ["The joined cell has rearranged, moving an atom of Se in Cu₂MgSiSe₄ by 1.9 Å, and another search could end elsewhere.", "The crystals have begun to react or mix, and the values include that. These atoms have lost at least half of their shortest bonds to their own crystal, and are bonded to the other: 1 Si of Cu₂MgSiSe₄ (from Se to Ta), 1 Se of Cu₂MgSiSe₄ (from Si to Ta), 1 Se of Cu₂MgSiSe₄ (from Cu to Ta) and 2 Cu of Cu₂MgSiSe₄ (from Se to Ta)."]}, "run_times": ["structure search with the learned potential PET-MAD and D3 (198 atoms): 331 s on 16 vCPUs (AMD EPYC).", "r²SCAN+rVV10 potentials and edges of a bulk crystal in our DFT code (16 atoms): 14 s on 16 vCPUs (AMD EPYC).", "HSE06 band edges of a bulk crystal in our DFT code (16 atoms): 12 s on 16 vCPUs (Intel Xeon).", "r²SCAN+rVV10 relaxation of a slab in our DFT code, 3 runs (70 to 198 atoms): 210 to 1,731 s each on 16 vCPUs (AMD EPYC, Intel Xeon).", "r²SCAN+rVV10 single point of a slab in our DFT code (198 atoms): 540 s on 60 vCPUs (Intel Xeon).", "r²SCAN+rVV10 single point of a slab in our DFT code, 2 runs (70 to 128 atoms): 113 to 288 s each on 16 vCPUs (Intel Xeon)."]}